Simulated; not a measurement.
{"material": "I4/mcm Fe₂B(001) on Pbcn BiVO₄(010)", "family": "metals on semiconductors and insulators", "design": {"substrate": "BiVO4 Pbcn", "film": "Fe2B", "fit": 1}, "method": "One abrupt interface between two stoichiometric slabs in vacuum, at 0 K, with the film strained to the substrate. Indices are on the axes of each space group's standard setting. Each crystal was relaxed beforehand in r²SCAN+rVV10 in VASP. The learned potential PET-MAD ranked its faces and endings, and with D3 chose the arrangement, and but for magnetic metals and some other magnets set the film's thinning and inner displacements and each slab's far face, which DFT holds as they are. r²SCAN+rVV10 in our DFT code (PAW, 480 eV, dipole correction) relaxed up to 6 Å on each side of the interface, and the same atoms of each slab alone, for up to three pairs of endings. The values are those of the pair with the highest work of separation less the cost of its two cuts, which is the potential's less what the bare slabs gain in DFT. Band edges are those of the unstrained bulk crystals in HSE06, plus any spin–orbit shift, lined up by the atoms' potentials in each slab's middle, and followed to the interface along any field there. The spin–orbit shifts of BiVO₄ are HSE06's own, on that build. They're how far the whole zone's edges move, against the mean potential, when the coupling is turned on.", "check_against_measurements": {"summary": "The barriers were compared with published measurements on 249 pairs, whatever face was measured and with a pair's two barriers related by its measured gap, and were 0.45 eV off for electrons and 0.53 for holes (root mean square), with the largest misses on wide gaps. Their differences between two substrates under one metal beat predicting none, though for electrons only narrowly without the gaps of over 5 eV, but those between two metals on one substrate didn't: they were 0.44 eV off against 0.38, though 70% of those measured at 0.2 eV or more had the right sign. The works were compared with those of 62 pairs, mostly from liquid drops on ceramics or glass and then raised by 28% (the median by which the solid metals' calculated surface energies exceed their liquids' measured surface tensions), and were 0.76 J/m² too high on average, most of all on nitrides, SiC and diamond, and their differences were worse than predicting none (1.04 against 0.54 J/m²). The dipole is unchecked. Where two metals' barriers were calculated to differ by 0.65 eV or more, the measured difference was typically a third of that, so a ranking of metals is the calculation's, and may not hold in real contacts. The 25 electron barriers that were calculated at 0.6 eV or less, with 1.5 eV or more for holes, were 0.5 eV too low on average. About a fifth of the library was added after this comparison: most of its magnets, ordered alloys and semimetals, every crystal of over 24 atoms, and those with Pr, Nd or a noble gas. Eleven electron barriers with those metals, seven of them Cr's, were then 0.77 eV off, or 0.43 without Cr on BN, which was 2.2 eV too low. Three more were stopped unfinished.", "properties": {"electron barrier": {"bar": "missed, with an error in a change of substrate of 0.63 eV, against a bar of 0.40 and 1.31 for predicting no change", "least_change_taken_as_resolved": "0.65 eV"}, "hole barrier": {"bar": "missed, with an error in a change of substrate of 0.80 eV, against a bar of 0.40 and 1.71 for predicting no change", "least_change_taken_as_resolved": "0.8 eV"}}, "failed": {"a barrier's change between two metals on one substrate": "an error of 0.44 eV, against a bar of 0.40 and 0.38 for predicting no change", "work of separation": "an error in a change of 1.04 J/m², against a bar of 0.45 and 0.54 for predicting no change"}}, "known_limit": "Against measurements of liquid metals on crystals with a gap, this method's works of separation did worse than predicting no change. They are those of ideal, clean faces, and can be many times the measured ones, above all on diamond, SiC and nitrides.", "warnings": ["Nothing tests how far the two crystals would react in time, or whether this interface could be grown. Other faces, endings or oxygen contents can give very different values."], "caution": "Some of these results are doubtful; see the notes after them.", "substrate": {"formula": "BiVO4", "space_group": "Pbcn", "lattice_lengths_A": [5.014, 11.925, 5.257], "face": "(010)", "cells_in_the_ending": 1, "outer_planes_before_relaxing": "O₂, BiV at 1.0 Å, O₂ at 1.9 Å, O₂ at 2.7 Å", "on_the_relaxed_bare_face": "each element's outermost atom lies at a depth of 0.0 Å for O, 0.9 Å for V and 1.0 Å for Bi", "hse06_gap_eV": 3.38, "r2scan_rvv10_gap_without_spin_orbit_coupling_eV": 2.7, "spin_orbit_coupling_included": true, "bare_ionisation_energy_eV": 8.1, "bare_electron_affinity_eV": 4.72}, "film": {"formula": "Fe2B", "space_group": "I4/mcm", "lattice_lengths_A": [5.081, 5.081, 4.226], "face": "(001)", "cells_in_the_ending": 1, "outer_planes_before_relaxing": "B₂, Fe₄ at 1.1 Å, B₂ at 2.1 Å", "on_the_relaxed_bare_face": "each element's outermost atom lies at a depth of 0.0 Å for B and 0.7 Å for Fe", "note": "The lattice lengths are the unstrained crystal's, and the bare levels the strained film's.", "bare_work_function_eV": 5.49}, "fit": "1 cell of Fe₂B(001) on 1 of BiVO₄(010), with [100] along [100], in 26.4 Å² and 84 atoms; the film is strained by +3.5% and −1.3% in the plane and −1.2% along its normal", "values": {"electron_barrier_eV": 0.54, "hole_barrier_eV": 2.84, "work_of_separation_J_per_m2": 1.62, "shortest_distance_across_A": 1.4, "interface_dipole_eV": 0.23}, "standard_errors": {}, "definitions": {"electron_barrier_eV": "The substrate's conduction edge less the Fermi level.", "hole_barrier_eV": "The Fermi level less the substrate's valence edge.", "work_of_separation_J_per_m2": "The energy to part the interface into two relaxed slabs, with the film still strained.", "shortest_distance_across_A": "The shortest distance between an atom of the substrate and one of the film.", "interface_dipole_eV": "How far joining raises the film's levels against the substrate's, from where a common vacuum level puts them."}, "search": ["the learned potential PET-MAD, with D3's dispersion, relaxed 32 placings of 3 pairs of endings, and has a work of separation of 1.95 J/m² for this one", "BiVO₄ ends, before relaxing and in one cell of its face, in O₂, BiV at 1.0 Å, O₂ at 1.9 Å, O₂ at 2.7 Å", "Fe₂B ends, before relaxing and in one cell of its face, in B₂, Fe₄ at 1.1 Å, B₂ at 2.1 Å", "the potential has no spin, and was given Cr in place of Fe", "in the search, ferromagnetic Fe₂B kept its bulk's structure throughout"], "other_endings": ["in the same DFT with Fe₂B ending in Fe₄, B₂ at 1.1 Å, Fe₄ at 2.1 Å, which ranks 0.57 J/m² behind: electron barrier 0.69 eV, hole barrier 2.69 eV, dipole −0.72 eV and work of separation 1.81 J/m², with a bare work function of 4.69 eV for Fe₂B and Fe–O nearest across (its joined cell's furthest atom, of O, moved 1.21 Å; less sure, for a rearranged joined cell)", "in the same DFT with Fe₂B ending in B, Fe₄ at 1.1 Å, B₂ at 2.1 Å (the cut goes through a plane of B₂, and leaves it partly filled, with B), which ranks 0.90 J/m² behind: electron barrier 0.81 eV, hole barrier 2.57 eV, dipole −0.27 eV and work of separation 1.10 J/m², with a bare work function of 5.26 eV for Fe₂B and Fe–O nearest across (its joined cell's furthest atom, of O, moved 1.52 Å; less sure, for a rearranged joined cell)"], "bonding": "shortest distance across 1.40 Å (B–O, the film's atom first); contacts within 1.17 times their covalent radii and 0.7 Å of both atoms' shortest: B–O 7.6 per nm² at 1.40–1.41 Å, Fe–Bi 3.8 per nm² at 2.86 Å", "structure": {"cell_A": [[5.014, 0.0, 0.0], [0.0, 5.257, 0.0], [0.0, 0.0, 48.0]], "symbols": "O O Bi V O O O O V Bi O O O O Bi V O O O O V Bi O O O O Bi V O O O O V Bi O O O O Bi V O O O O V Bi O O Fe Fe Fe Fe B B Fe Fe Fe Fe B B Fe Fe Fe Fe B B Fe Fe Fe Fe B B Fe Fe Fe Fe B B Fe Fe Fe Fe B B", "substrate_atoms": 48, "positions_from_the_learned_potential_A": [[3.27, 0.2, 6.54], [1.74, 2.43, 6.55], [0.0, 3.94, 7.52], [2.51, 1.31, 7.5], [3.79, 2.21, 8.41], [1.23, 0.42, 8.42], [1.2, 3.08, 9.26], [3.82, 4.8, 9.26], [2.51, 3.94, 10.1], [5.01, 1.32, 10.21], [1.79, 5.05, 11.14], [3.22, 2.84, 11.13], [0.74, 2.41, 12.49], [4.28, 0.21, 12.49], [2.51, 3.94, 13.39], [0.0, 1.31, 13.54], [1.28, 0.44, 14.39], [3.74, 2.19, 14.39], [3.74, 4.82, 15.2], [1.28, 3.07, 15.2], [0.0, 3.94, 16.06], [2.51, 1.31, 16.21], [4.28, 2.84, 17.11], [0.74, 5.04, 17.11], [3.24, 0.21, 18.45], [1.77, 2.41, 18.45], [0.0, 3.94, 19.35], [2.51, 1.31, 19.5], [3.79, 2.19, 20.36], [1.23, 0.44, 20.36], [1.23, 3.07, 21.17], [3.79, 4.82, 21.17], [2.51, 3.94, 22.02], [0.0, 1.31, 22.17], [1.77, 5.04, 23.07], [3.24, 2.84, 23.07], [0.92, 2.23, 24.5], [4.11, 0.34, 24.42], [2.51, 4.0, 25.26], [4.99, 1.29, 25.51], [1.07, 0.24, 26.43], [4.04, 2.51, 26.39], [3.69, 4.99, 26.98], [1.44, 3.12, 27.32], [4.95, 3.97, 27.64], [2.52, 1.36, 28.26], [3.98, 3.05, 28.99], [0.21, 5.05, 29.3], [3.92, 1.8, 41.46], [2.24, 0.04, 41.46], [4.75, 4.43, 41.46], [1.41, 2.67, 41.46], [3.08, 3.55, 40.41], [0.57, 0.92, 40.41], [1.41, 4.43, 39.37], [4.75, 2.67, 39.37], [2.24, 1.8, 39.37], [3.92, 0.04, 39.37], [0.57, 0.92, 38.32], [3.08, 3.55, 38.32], [3.92, 1.8, 37.28], [2.24, 0.04, 37.28], [4.75, 4.43, 37.28], [1.41, 2.67, 37.28], [3.08, 3.55, 36.24], [0.57, 0.92, 36.24], [1.41, 4.43, 35.19], [4.75, 2.67, 35.19], [2.24, 1.8, 35.19], [3.92, 0.04, 35.19], [0.57, 0.92, 34.15], [3.08, 3.55, 34.15], [3.92, 1.8, 33.1], [2.24, 0.04, 33.1], [4.75, 4.43, 33.1], [1.41, 2.67, 33.1], [3.08, 3.55, 32.06], [0.57, 0.92, 32.06], [1.41, 4.43, 31.02], [4.75, 2.67, 31.02], [2.24, 1.8, 31.02], [3.92, 0.04, 31.02], [0.57, 0.92, 29.97], [3.08, 3.55, 29.97]], "relaxed_positions_A": [[3.27, 0.2, 6.54], [1.74, 2.43, 6.55], [0.0, 3.94, 7.52], [2.51, 1.31, 7.5], [3.79, 2.21, 8.41], [1.23, 0.42, 8.42], [1.2, 3.08, 9.26], [3.82, 4.8, 9.26], [2.51, 3.94, 10.1], [5.01, 1.32, 10.21], [1.79, 5.05, 11.14], [3.22, 2.84, 11.13], [0.74, 2.41, 12.49], [4.28, 0.21, 12.49], [2.51, 3.94, 13.39], [0.0, 1.31, 13.54], [1.28, 0.44, 14.39], [3.74, 2.19, 14.39], [3.74, 4.82, 15.2], [1.28, 3.07, 15.2], [0.0, 3.94, 16.06], [2.51, 1.31, 16.21], [4.28, 2.84, 17.11], [0.74, 5.04, 17.11], [3.24, 0.21, 18.45], [1.77, 2.41, 18.45], [0.0, 3.94, 19.35], [2.51, 1.31, 19.5], [3.79, 2.19, 20.36], [1.23, 0.44, 20.36], [1.23, 3.07, 21.17], [3.79, 4.82, 21.17], [2.51, 3.94, 22.02], [0.0, 1.31, 22.17], [1.77, 5.04, 23.07], [3.24, 2.84, 23.07], [0.88, 2.3, 24.47], [4.08, 0.41, 24.41], [2.6, 4.05, 25.33], [5.01, 1.34, 25.49], [1.15, 0.27, 26.31], [4.1, 2.53, 26.45], [3.74, 5.08, 26.98], [1.54, 3.2, 27.39], [5.13, 4.21, 27.72], [2.7, 1.52, 28.31], [4.12, 3.29, 29.07], [0.66, 5.6, 28.91], [4.33, 1.52, 41.68], [2.66, -0.23, 41.68], [5.17, 4.15, 41.68], [1.83, 2.4, 41.68], [3.5, 3.27, 40.64], [0.99, 0.64, 40.64], [1.83, 4.15, 39.6], [5.17, 2.4, 39.6], [2.66, 1.52, 39.6], [4.33, -0.23, 39.6], [0.99, 0.64, 38.55], [3.5, 3.27, 38.55], [4.33, 1.52, 37.51], [2.66, -0.23, 37.51], [5.17, 4.15, 37.51], [1.83, 2.4, 37.51], [3.5, 3.27, 36.46], [0.99, 0.64, 36.46], [1.83, 4.15, 35.42], [5.17, 2.4, 35.42], [2.66, 1.52, 35.42], [4.33, -0.23, 35.42], [0.98, 0.65, 34.36], [3.5, 3.28, 34.39], [4.32, 1.54, 33.31], [2.67, -0.25, 33.32], [5.19, 4.13, 33.32], [1.84, 2.38, 33.33], [3.51, 3.26, 32.22], [0.99, 0.64, 32.3], [1.82, 4.17, 31.24], [5.19, 2.37, 31.24], [2.55, 1.6, 31.16], [4.25, -0.15, 31.34], [0.88, 0.57, 30.28], [3.53, 3.34, 30.33]], "largest_force_eV_per_A": 0.05}, "notes_on_the_results": {"warnings": ["The comparison with measurements had no search of the whole zone, and took every spin–orbit shift from r²SCAN, so it doesn't test how the edges of BiVO₄ are found here."]}, "run_times": ["structure search with the learned potential PET-MAD and D3 (84 atoms): 162 s on 16 vCPUs (Intel Xeon).", "r²SCAN+rVV10 potentials and edges of a bulk crystal in our DFT code (24 atoms): 9 s on 16 vCPUs (AMD EPYC).", "HSE06 band edges of a bulk crystal in our DFT code (24 atoms): 12 s on 60 vCPUs (AMD EPYC).", "r²SCAN+rVV10 relaxation of a slab in our DFT code, 8 runs (36 to 84 atoms): 33 to 2,164 s each on 16 vCPUs (AMD EPYC).", "r²SCAN+rVV10 single point of a slab in our DFT code, 7 runs (36 to 84 atoms): 36 to 418 s each on 16 vCPUs (AMD EPYC, Intel Xeon).", "HSE06 band edges of BiVO₄, at listed points and over the zone, in our DFT code (24 atoms): 27 s on 16 vCPUs (AMD EPYC).", "HSE06 band edges of BiVO₄ over the zone, without and with spin–orbit coupling, each started from r²SCAN, in our DFT code (24 atoms): 334 s on 16 vCPUs (Intel Xeon)."]}